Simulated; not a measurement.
{"formula": "Ba3P3N7", "space_group": "P2/c", "property": "phonon spectrum", "method": {"name": "harmonic phonons by finite displacements in r²SCAN", "program": "The DFT code for the forces and phonopy 4.13 for the interpolation, with our own scripts for the force constants and sums", "known_error": "In our tests of r²SCAN on insulators without moments, the highest optical frequency at Γ, without any longitudinal shift, was typically 1.3% from the measured one (91 crystals) and the entropy at 298 K 1.2% (62), with nine in ten within about 6 and 4%, but one soft polar mode was 30% too low."}, "notes": ["The force constants are from frozen waves at 8 distinct wavevectors, on a superlattice that is at least 14 Å across.", "The LO–TO splitting is from Born charges and ε∞ found by perturbation theory with r²SCAN.", "The optical frequencies at Γ are without the shift of the longitudinal modes.", "The sums over the modes are given whether or not the crystal survives to each temperature, and leave out anharmonicity and thermal expansion.", "An instability between the calculated wavevectors could be missed, as could a weak one to a uniform strain.", "The Debye temperature is that of a Debye spectrum with the same mean frequency, and can lie far from the usual one, which rests on the sound waves.", "The dispersion's lines are in the reciprocal axes of the conventional cell, and run from Γ up to the wave that doubles the primitive cell. A point with * is interpolated, which is least sure for the lowest branches, and can make a real mode imaginary. At ζ = 0 the longitudinal modes have their shift for that direction.", "Wavevectors q are in the reciprocal axes of the conventional cell.", "The remaining notes are on the crystal's structure and ground state.", "The gap in r²SCAN is typically 20 to 30% too narrow, by our tests."], "structure": {"cell": {"a": 7.162, "b": 7.83, "c": 7.214, "beta": 104.29}, "sites": [["Ba", "2e", 0, 0.0386, 0.25], ["Ba", "4g", 0.2387, 0.394, 0.9589], ["P", "2f", 0.5, 0.1202, 0.25], ["P", "4g", 0.3332, 0.2017, 0.577], ["N", "2f", 0.5, 0.7082, 0.25], ["N", "4g", 0.1244, 0.2772, 0.5696], ["N", "4g", 0.3342, 0.0075, 0.1059], ["N", "4g", 0.3899, 0.2509, 0.3693]], "relaxed_in": "r²SCAN", "starting_structure": "a guess, made by putting other elements into another crystal's structure, and relaxing or resizing it with learned potentials"}, "values": {"has_imaginary_modes": false, "highest_frequency_cm-1": 1150, "optical_frequencies_at_gamma_cm-1": [73, 80, 82, 84, 90, 92, 96, 96, 101, 112, 112, 117, 121, 129, 135, 142, 161, 169, 178, 199, 210, 222, 239, 257, 260, 267, 307, 317, 329, 330, 351, 355, 357, 357, 375, 394, 401, 434, 438, 441, 444, 466, 475, 501, 502, 507, 515, 524, 575, 591, 608, 653, 657, 665, 666, 701, 730, 771, 772, 794, 817, 881, 885, 959, 962, 967, 972, 997, 1006, 1013, 1033, 1063, 1064, 1068, 1102], "highest_longitudinal_frequency_at_gamma_cm-1": 1150, "frequencies_at_zone_boundary_cm-1": {"q = (0, 1/2, 0)": [28, 50, 59, 69, 77, 81, 85, 86, 86, 95, 96, 103, 110, 112, 117, 120, 128, 131, 147, 172, 174, 180, 203, 224, 232, 237, 257, 260, 277, 310, 316, 324, 329, 348, 353, 354, 364, 375, 396, 405, 431, 440, 447, 447, 469, 474, 504, 504, 508, 511, 526, 567, 594, 606, 648, 659, 667, 668, 731, 740, 773, 774, 797, 814, 881, 883, 960, 965, 977, 989, 997, 1005, 1011, 1031, 1062, 1065, 1068, 1150], "q = (1/2, 0, 0)": [61, 64, 66, 68, 73, 85, 87, 98, 98, 99, 100, 107, 110, 111, 115, 118, 137, 142, 144, 163, 179, 191, 194, 210, 229, 242, 252, 268, 282, 296, 312, 316, 333, 356, 357, 358, 358, 375, 399, 402, 424, 440, 441, 450, 473, 480, 495, 503, 517, 519, 522, 573, 595, 599, 652, 661, 665, 665, 697, 724, 768, 796, 803, 814, 882, 883, 955, 964, 982, 997, 1008, 1009, 1030, 1031, 1064, 1070, 1098, 1111], "q = (0, 0, 1/2)": [62, 62, 72, 72, 84, 84, 89, 89, 97, 97, 103, 103, 109, 109, 121, 121, 127, 127, 174, 174, 184, 184, 208, 208, 239, 239, 249, 249, 289, 289, 302, 302, 342, 342, 369, 369, 373, 373, 381, 381, 418, 418, 448, 448, 472, 472, 505, 505, 539, 539, 547, 547, 590, 590, 665, 665, 682, 682, 708, 708, 767, 767, 812, 812, 922, 922, 958, 958, 975, 975, 1003, 1003, 1030, 1030, 1062, 1062, 1095, 1095], "q = (0, 1/2, 1/2)": [64, 64, 77, 77, 85, 85, 90, 90, 96, 96, 104, 104, 110, 110, 122, 122, 125, 125, 169, 169, 187, 187, 214, 214, 231, 231, 248, 248, 290, 290, 309, 309, 340, 340, 366, 366, 375, 375, 383, 383, 418, 418, 445, 445, 473, 473, 505, 505, 536, 536, 544, 544, 585, 585, 669, 669, 685, 685, 717, 717, 763, 763, 811, 811, 919, 919, 949, 949, 980, 980, 1003, 1003, 1027, 1027, 1057, 1057, 1106, 1106], "q = (1/2, 1/2, 1/2)": [65, 65, 80, 80, 85, 85, 88, 88, 98, 98, 104, 104, 107, 107, 117, 117, 133, 133, 166, 166, 190, 190, 197, 197, 235, 235, 251, 251, 289, 289, 316, 316, 339, 339, 367, 367, 374, 374, 393, 393, 423, 423, 442, 442, 472, 472, 502, 502, 523, 523, 543, 543, 587, 587, 668, 668, 678, 678, 713, 713, 767, 767, 813, 813, 916, 916, 941, 941, 987, 987, 1003, 1003, 1033, 1033, 1062, 1062, 1101, 1101], "q = (1/2, 1/2, 0)": [69, 74, 75, 78, 79, 80, 81, 97, 98, 99, 100, 102, 107, 112, 116, 122, 140, 142, 145, 151, 176, 180, 205, 206, 239, 239, 253, 270, 290, 296, 302, 312, 333, 351, 356, 364, 368, 373, 379, 406, 421, 443, 444, 454, 473, 479, 497, 504, 517, 517, 524, 566, 597, 600, 650, 660, 667, 667, 717, 730, 764, 797, 801, 803, 883, 884, 952, 956, 983, 997, 1006, 1012, 1020, 1032, 1071, 1072, 1085, 1120], "q = (1/2, 0, 1/2)": [69, 69, 72, 72, 87, 87, 89, 89, 98, 98, 105, 105, 109, 109, 124, 124, 127, 127, 163, 163, 186, 186, 194, 194, 236, 236, 253, 253, 289, 289, 319, 319, 343, 343, 368, 368, 369, 369, 394, 394, 422, 422, 446, 446, 474, 474, 501, 501, 523, 523, 546, 546, 590, 590, 664, 664, 674, 674, 707, 707, 772, 772, 815, 815, 914, 914, 942, 942, 997, 997, 1004, 1004, 1040, 1040, 1061, 1061, 1091, 1091]}, "dispersion_cm-1": {"(ζ, 0, 0)": {"ζ = 0": [0, 0, 0, 73, 80, 82, 84, 90, 92, 96, 97, 102, 112, 112, 117, 121, 129, 135, 142, 161, 178, 199, 202, 210, 239, 252, 257, 260, 273, 307, 317, 329, 330, 351, 356, 357, 357, 375, 394, 401, 434, 438, 441, 444, 466, 475, 501, 507, 514, 515, 524, 576, 591, 608, 653, 661, 665, 666, 701, 730, 771, 794, 796, 817, 881, 885, 959, 962, 972, 997, 1006, 1013, 1020, 1033, 1063, 1064, 1102, 1120], "ζ = 1/4*": [33, 40, 70, 71, 81, 84, 84, 87, 94, 97, 97, 102, 111, 111, 115, 118, 134, 135, 143, 162, 181, 196, 203, 206, 240, 243, 255, 265, 275, 302, 316, 321, 331, 353, 356, 358, 358, 375, 394, 404, 428, 440, 440, 448, 469, 477, 498, 504, 515, 518, 523, 575, 593, 604, 652, 661, 665, 665, 699, 727, 770, 795, 799, 816, 882, 884, 957, 963, 977, 997, 1007, 1010, 1027, 1032, 1064, 1066, 1100, 1115], "ζ = 1/2": [61, 64, 66, 68, 73, 85, 87, 98, 98, 99, 100, 107, 110, 111, 115, 118, 137, 142, 144, 163, 179, 191, 194, 210, 229, 242, 252, 268, 282, 296, 312, 316, 333, 356, 357, 358, 358, 375, 399, 402, 424, 440, 441, 450, 473, 480, 495, 503, 517, 519, 522, 573, 595, 599, 652, 661, 665, 665, 697, 724, 768, 796, 803, 814, 882, 883, 955, 964, 982, 997, 1008, 1009, 1030, 1031, 1064, 1070, 1098, 1111]}, "(0, ζ, 0)": {"ζ = 0": [0, 0, 0, 73, 80, 82, 84, 92, 94, 96, 97, 101, 112, 114, 117, 122, 129, 135, 142, 169, 178, 199, 210, 214, 222, 239, 258, 260, 267, 307, 317, 329, 334, 351, 355, 357, 365, 381, 394, 401, 434, 438, 441, 444, 466, 475, 501, 502, 507, 515, 524, 575, 591, 608, 653, 657, 666, 668, 730, 734, 772, 779, 794, 817, 881, 885, 959, 967, 972, 987, 997, 1006, 1013, 1033, 1063, 1064, 1068, 1150], "ζ = 1/4*": [19, 30, 54, 68, 74, 79, 85, 88, 92, 95, 97, 105, 105, 112, 117, 120, 130, 135, 145, 172, 175, 193, 201, 224, 226, 238, 258, 260, 273, 308, 316, 329, 329, 349, 354, 355, 365, 377, 395, 403, 432, 440, 444, 445, 466, 475, 503, 503, 508, 513, 524, 571, 593, 607, 650, 658, 667, 668, 729, 738, 773, 777, 795, 816, 881, 884, 959, 965, 975, 988, 997, 1006, 1013, 1032, 1063, 1065, 1068, 1150], "ζ = 1/2": [28, 50, 59, 69, 77, 81, 85, 86, 86, 95, 96, 103, 110, 112, 117, 120, 128, 131, 147, 172, 174, 180, 203, 224, 232, 237, 257, 260, 277, 310, 316, 324, 329, 348, 353, 354, 364, 375, 396, 405, 431, 440, 447, 447, 469, 474, 504, 504, 508, 511, 526, 567, 594, 606, 648, 659, 667, 668, 731, 740, 773, 774, 797, 814, 881, 883, 960, 965, 977, 989, 997, 1005, 1011, 1031, 1062, 1065, 1068, 1150]}, "(0, 0, ζ)": {"ζ = 0": [0, 0, 0, 73, 80, 82, 84, 90, 92, 96, 97, 101, 112, 112, 117, 121, 129, 135, 161, 167, 178, 185, 199, 210, 224, 239, 257, 260, 270, 307, 317, 329, 330, 351, 355, 357, 357, 375, 394, 401, 434, 438, 441, 446, 466, 495, 501, 507, 515, 524, 527, 576, 591, 608, 653, 665, 666, 684, 701, 730, 771, 772, 794, 817, 885, 955, 959, 962, 972, 981, 1000, 1006, 1013, 1033, 1063, 1064, 1090, 1102], "ζ = 1/4*": [32, 41, 63, 74, 82, 82, 87, 91, 93, 96, 99, 103, 109, 114, 114, 119, 130, 132, 163, 169, 185, 195, 201, 203, 229, 230, 258, 264, 287, 297, 307, 310, 329, 351, 357, 364, 365, 373, 389, 395, 424, 429, 451, 459, 463, 469, 506, 514, 514, 522, 557, 571, 571, 607, 665, 665, 669, 683, 696, 729, 767, 770, 801, 818, 896, 946, 956, 961, 973, 979, 999, 1005, 1022, 1033, 1062, 1063, 1091, 1100], "ζ = 1/2": [62, 62, 72, 72, 84, 84, 89, 89, 97, 97, 103, 103, 109, 109, 121, 121, 127, 127, 174, 174, 184, 184, 208, 208, 239, 239, 249, 249, 289, 289, 302, 302, 342, 342, 369, 369, 373, 373, 381, 381, 418, 418, 448, 448, 472, 472, 505, 505, 539, 539, 547, 547, 590, 590, 665, 665, 682, 682, 708, 708, 767, 767, 812, 812, 922, 922, 958, 958, 975, 975, 1003, 1003, 1030, 1030, 1062, 1062, 1095, 1095]}}, "density_of_states": {"bin_width_cm-1": 100, "percent_of_modes": [13, 16, 9, 13, 9, 9, 6, 5, 3, 7, 9, 1]}, "mean_frequency_cm-1": 466, "mean_frequency_by_element_cm-1": {"Ba": 104, "P": 564, "N": 578}, "debye_temperature_of_the_mean_frequency_K": 893, "widest_gap_cm-1": 58, "branch_groups": [{"branches": 40, "range_cm-1": [0, 409], "kinetic_energy_percent": {"Ba": 45, "N": 41, "P": 14}}, {"branches": 14, "range_cm-1": [416, 612], "kinetic_energy_percent": {"N": 66, "P": 34}}, {"branches": 6, "range_cm-1": [648, 740], "kinetic_energy_percent": {"N": 63, "P": 37}}, {"branches": 4, "range_cm-1": [759, 823], "kinetic_energy_percent": {"P": 58, "N": 42}}, {"branches": 10, "range_cm-1": [881, 1040], "kinetic_energy_percent": {"N": 77, "P": 23}}, {"branches": 4, "range_cm-1": [1055, 1150], "kinetic_energy_percent": {"N": 85, "P": 15}}], "zero_point_energy_meV_per_atom": 86.6, "vibrational_free_energy_meV_per_atom": {"50 K": 86, "100 K": 84, "200 K": 75, "298 K": 59, "600 K": -21, "1000 K": -179}, "vibrational_entropy_J_per_K_mol_atoms": {"50 K": 1.8, "100 K": 5.5, "200 K": 12.4, "298 K": 18.3, "600 K": 31.9, "1000 K": 43.5}, "isochoric_heat_capacity_J_per_K_mol_atoms": {"50 K": 3.6, "100 K": 7.4, "200 K": 12.9, "298 K": 16.6, "600 K": 21.8, "1000 K": 23.7}, "isochoric_specific_heat_at_298_K_J_per_g_K": 0.357, "mean_on_site_force_constant_N_per_m": {"Ba": 103, "P": 719, "N": 350}, "rms_displacement_along_one_axis_at_298_K_Å": {"Ba": 0.083, "P": 0.062, "N": 0.079}, "rms_displacement_along_one_axis_at_0_K_Å": {"Ba": 0.036, "P": 0.038, "N": 0.054}, "rms_displacement_by_axis_at_298_K_Å": {"Ba": {"a": 0.077, "b": 0.087, "c": 0.083}, "P": {"a": 0.06, "b": 0.063, "c": 0.06}, "N": {"a": 0.078, "b": 0.079, "c": 0.08}}}, "ground_state": {"method": "r²SCAN", "program": "dft", "energy_above_hull_meV_per_atom": 0, "magnetic_order": "none"}, "notes_on_the_results": {"notes": ["The zone's boundary is listed only where a wave doubles the cell. The softest mode there has 63% of its kinetic energy on Ba, 19% on N and 18% on P."]}, "run_times": {"this_property": ["r²SCAN single point (26 atoms, 48 k-points): 33 s on 4 vCPUs (AMD EPYC).", "r²SCAN single point, 183 runs: from 7 s (26 atoms, 48 k-points) to 35 s (52 atoms, 24 k-points) on 16 vCPUs (AMD EPYC), summing to 62 min.", "r²SCAN DFPT permittivity and Born charges with their ground state (26 atoms, 30 k-points, further k-points of its own for the field's response): 15 s on 16 vCPUs (AMD EPYC).", "phonopy, phonon spectrum and thermal properties from given force constants (26 atoms): 7 s on 4 vCPUs (AMD EPYC).", "phonopy, phonon density of states from given force constants (26 atoms): 4 s on 4 vCPUs (AMD EPYC).", "phonopy, phonon dispersion from given force constants (26 atoms): 2 s on 4 vCPUs (AMD EPYC).", "Together these used 17 vCPU-hours."]}}